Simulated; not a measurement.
{"formula": "BaRh4P2", "space_group": "P4_2/mnm", "property": "orbital make-up of the electronic states", "method": {"name": "r²SCAN, with Löwdin's projections of the states", "program": "our DFT code", "known_error": "In our tests on 61 crystals, our DFT code and VASP agreed within 0.05 eV on a centre and 1 point on a share nine times in ten, but another choice of orbitals often changes a share by 10 to 60% of itself, and typically moves a centre by 0.1 eV, or by 0.3 for an early metal's d and 0.7 for a metal's p."}, "notes": ["Our DFT code projects the states on free atoms' orbitals, made orthogonal by Löwdin's method, and our own script averages over energy, so counts and shares are approximate.", "A shell's centre is the mean energy of the middle 80% of its filled states, over all its element's atoms, and its marks are the means around their 10% and 90% points. Its count includes its share of the bonds, so a formally empty shell has one too.", "Energies are from the Fermi level, and states are counted down to −12 eV, or −17 for Ba 5p and P 3p. A shell may have gaps between its marks, so its centre is a mean and needn't be a level. Weight in a distant band can pull a mark far out, and the centre too.", "Densities of states are of both spins, and are converged to about 5%, except beside narrow peaks and in dips. Those at the Fermi level are averaged over about 0.1 eV, so beside a steep edge they take in its tail.", "The rest of the states lies in shells that aren't named, such as most elements' outer s, or in no orbital, as between the atoms. Most metals' empty p shells aren't projected on, so their neighbours' counts and shares take in part of that weight.", "The empty d shell of Ba is projected on for the shares, and not for the counts.", "The d shell of Ba is wide enough to take in part of the neighbours' states, so its weight at the Fermi level can be too high.", "These states are calculated without spin–orbit coupling, which would split Ba 5p."], "values": {"filled_shells": {"Ba 5p": {"electrons_per_atom": 5.9, "centre_eV": -12.73, "lower_mark_eV": -13.7, "upper_mark_eV": -9.2}, "Rh 4d": {"electrons_per_atom": 8.3, "centre_eV": -2.62, "lower_mark_eV": -5.2, "upper_mark_eV": -0.7}, "P 3p": {"electrons_per_atom": 3.6, "centre_eV": -4.52, "lower_mark_eV": -6.6, "upper_mark_eV": -1.4}}, "states_at_the_fermi_level_per_eV_per_atom": 0.56, "mean_states_per_eV_per_atom_in_ranges_from_the_fermi_level": {"−1.5 to 0 eV": 1.01, "−0.3 to 0 eV": 0.59, "0 to 0.3 eV": 0.7, "0 to 1.5 eV": 0.56}, "shares_at_the_fermi_level_percent": {"Rh 4d": 71, "P 3p": 15, "Ba 5d": 6, "the rest": 8}, "states_at_the_fermi_level_per_eV_per_atom_of_its_element": {"Ba 5d": 0.23, "Rh 4d": 0.69, "P 3p": 0.3}}, "structure": {"cell": {"a": 7.922, "c": 3.645}, "sites": [["Ba", "2a", 0, 0, 0], ["Rh", "8i", 0.1636, 0.583, 0], ["P", "4f", 0.2682, 0.2682, 0]], "relaxed_in": "r²SCAN", "starting_structure": "a guess, made by putting other elements into a known structure and scaling its cell"}, "ground_state": {"method": "r²SCAN", "program": "our DFT code", "energy_above_hull_meV_per_atom": 177, "magnetic_order": "none"}, "notes_on_the_results": {"notes": ["Within 1.5 eV of the Fermi level the density of states, per eV and atom and averaged over about 0.1 eV, is highest (1.29) at −1.40 eV. Within 1.5 eV of the Fermi level it is lowest (0.35) at +0.80 eV."]}, "run_times": {"this_property": ["Our DFT code, r²SCAN single point with density of states, 2 runs (14 atoms, 250 k-points, 1,458-point k-mesh for the density of states): 27 to 51 s each on 16 vCPUs.", "Of these, the runs added for the analysis of the shells (methods run: r²SCAN) used 7.2 vCPU-minutes.", "Of these, the runs added for the analysis of the Fermi level (methods run: r²SCAN) used 14 vCPU-minutes.", "A calculation may also rest on runs that weren't added for it."]}}